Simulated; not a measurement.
{"material": "I4₁/amd HfSiO₄(100) on P6₃/mmc MoSe₂(0001)", "family": "junctions of semiconductors and insulators", "design": {"substrate": "MoSe2", "film": "HfSiO4", "fit": 1}, "method": "One abrupt interface between two stoichiometric slabs in vacuum, at 0 K, with the film strained to the substrate. Indices are on the axes of each space group's standard setting. Each crystal was relaxed beforehand in r²SCAN+rVV10 in VASP. The learned potential PET-MAD ranked its faces and endings, and with D3 chose the arrangement, and but for magnetic metals and some other magnets set the film's thinning and inner displacements and each slab's far face, which DFT holds as they are. r²SCAN+rVV10 in our DFT code (PAW, 480 eV, dipole correction) relaxed up to 6 Å on each side of the interface, and the same atoms of each slab alone, for up to three pairs of endings. The values are those of the pair with the highest work of separation less the cost of its two cuts, which is the potential's less what the bare slabs gain in DFT. Band edges are those of the unstrained bulk crystals in HSE06, plus any spin–orbit shift from r²SCAN in VASP, lined up by the atoms' potentials in each slab's middle, and followed to the interface along any field there.", "check_against_measurements": {"summary": "The valence offsets were compared with published measurements on 103 pairs, whatever face was measured, and the conduction offsets on 40, many of them derived from measured gaps. They were 0.91 and 0.93 eV off (root mean square). Half of the valence offsets were within 0.38 eV, but 19 missed by over 1 eV, and the worst by 3.9 eV. Sorted afterwards, those with a face that is said to be made neutral by a partly filled plane, or with a warning of a field, did no better than predicting no change, and those with a gap of over 6 eV were about 1.2 eV off. The work and the dipole are unchecked. About a fifth of the library was added after this comparison: most of its magnets, ordered alloys and semimetals, every crystal of over 24 atoms, and those with Pr, Nd or a noble gas.", "properties": {"valence offset": {"bar": "missed, with a mean error in a change of 0.92 eV, against a bar of 0.35 and 1.76 for predicting no change", "least_change_taken_as_resolved": "0.95 eV"}, "conduction offset": {"bar": "missed, with a mean error in a change of 0.70 eV, against a bar of 0.35 and 1.42 for predicting no change", "least_change_taken_as_resolved": "0.95 eV"}}}, "warnings": ["Nothing tests how far the two crystals would react in time, or whether this interface could be grown. Other faces, endings or oxygen contents can give very different values."], "caution": "Some of these results are doubtful; see the notes after them.", "substrate": {"formula": "MoSe2", "space_group": "P6_3/mmc", "lattice_lengths_A": [3.31, 3.31, 13.126], "face": "(0001)", "cells_in_the_ending": 1, "outer_planes_before_relaxing": "Se, Mo at 1.7 Å", "on_the_relaxed_bare_face": "each element's outermost atom lies at a depth of 0.0 Å for Se and 1.7 Å for Mo", "hse06_gap_eV": 1.4, "r2scan_rvv10_gap_without_spin_orbit_coupling_eV": 1.0, "spin_orbit_coupling_included": true, "bare_ionisation_energy_eV": 5.39, "bare_electron_affinity_eV": 3.99}, "film": {"formula": "HfSiO4", "space_group": "I4_1/amd", "lattice_lengths_A": [6.557, 6.557, 5.963], "face": "(100)", "cells_in_the_ending": 1, "outer_planes_before_relaxing": "O₂, Hf₂Si₂O₄ at 1.2 Å, O₂ at 2.4 Å", "on_the_relaxed_bare_face": "each element's outermost atom lies at a depth of 0.0 Å for O, 1.1 Å for Si and 1.3 Å for Hf", "note": "The lattice lengths are the unstrained crystal's, and the bare levels the strained film's.", "hse06_gap_eV": 7.29, "r2scan_rvv10_gap_without_spin_orbit_coupling_eV": 6.06, "spin_orbit_coupling_included": true, "bare_ionisation_energy_eV": 9.26, "bare_electron_affinity_eV": 1.97}, "fit": "1 cell of HfSiO₄(100) on 4 of MoSe₂(0001), with [001] along [1-100], in 38.0 Å² and 120 atoms; the film is strained by +1.0% and −3.9% in the plane and +1.4% along its normal", "values": {"valence_offset_eV": -3.66, "conduction_offset_eV": 2.23, "work_of_separation_J_per_m2": 0.39, "shortest_distance_across_A": 3.03, "interface_dipole_eV": 0.2, "alignment": "straddling (type I), with the lower conduction edge in MoSe₂ and the higher valence edge in MoSe₂"}, "standard_errors": {}, "definitions": {"valence_offset_eV": "The film's valence edge less the substrate's.", "conduction_offset_eV": "The film's conduction edge less the substrate's.", "work_of_separation_J_per_m2": "The energy to part the interface into two relaxed slabs, with the film still strained.", "shortest_distance_across_A": "The shortest distance between an atom of the substrate and one of the film.", "interface_dipole_eV": "How far joining raises the film's levels against the substrate's, from where a common vacuum level puts them."}, "search": ["the learned potential PET-MAD, with D3's dispersion, relaxed 32 placings, and has a work of separation of 0.47 J/m² for this one", "MoSe₂ ends, before relaxing and in one cell of its face, in Se, Mo at 1.7 Å", "HfSiO₄ ends, before relaxing and in one cell of its face, in O₂, Hf₂Si₂O₄ at 1.2 Å, O₂ at 2.4 Å"], "other_endings": [], "bonding": "shortest distance across 3.03 Å (O–Se, the film's atom first); contacts within 1.17 times their covalent radii and 0.7 Å of both atoms' shortest: none", "structure": {"cell_A": [[0.0, 5.733, 0.0], [-6.62, 0.0, 0.0], [0.0, 0.0, 57.6]], "symbols": "Se Mo Se Se Mo Se Se Mo Se Se Mo Se Se Mo Se Se Mo Se Se Mo Se Se Mo Se Se Mo Se Se Mo Se Se Mo Se Se Mo Se Se Mo Se Se Mo Se Se Mo Se Se Mo Se O O Hf Hf Si Si O O O O O O O O Hf Hf Si Si O O O O O O O O Hf Hf Si Si O O O O O O O O Hf Hf Si Si O O O O O O O O Hf Hf Si Si O O O O O O O O Hf Hf Si Si O O O O O O", "substrate_atoms": 48, "positions_from_the_learned_potential_A": [[-1.65, 0.96, 6.53], [-3.31, 1.91, 8.18], [-1.65, 0.95, 9.83], [-3.31, 1.91, 13.12], [-1.66, 0.96, 14.78], [-3.31, 1.91, 16.43], [-1.66, 0.96, 19.68], [-3.31, 1.91, 21.34], [-1.66, 0.96, 23.0], [-1.64, 2.8, 26.22], [-6.61, 1.85, 27.88], [-1.64, 2.82, 29.54], [-3.31, 3.82, 6.53], [-4.96, 4.78, 8.18], [-3.31, 3.82, 9.83], [-4.96, 4.78, 13.12], [-3.31, 3.82, 14.78], [-4.96, 4.78, 16.43], [-3.31, 3.82, 19.68], [-4.96, 4.78, 21.34], [-3.31, 3.82, 23.0], [-3.3, 5.68, 26.21], [-1.64, 4.72, 27.86], [-3.3, 5.67, 29.5], [-4.96, 0.96, 6.53], [-6.62, 1.91, 8.18], [-4.96, 0.95, 9.83], [0.0, 1.91, 13.12], [-4.96, 0.96, 14.78], [0.0, 1.91, 16.43], [-4.96, 0.96, 19.68], [0.0, 1.91, 21.34], [-4.96, 0.96, 23.0], [-4.95, 2.8, 26.22], [-3.3, 1.85, 27.88], [-4.95, 2.81, 29.54], [-6.62, 3.82, 6.53], [-1.65, 4.78, 8.18], [-6.62, 3.82, 9.83], [-1.66, 4.78, 13.12], [0.0, 3.82, 14.78], [-1.66, 4.78, 16.43], [0.0, 3.82, 19.68], [-1.66, 4.78, 21.34], [0.0, 3.82, 23.0], [-6.61, 5.68, 26.21], [-4.95, 4.72, 27.86], [-6.61, 5.67, 29.5], [-4.95, 2.32, 51.07], [-1.64, 3.34, 51.07], [-1.64, 4.94, 49.8], [-4.95, 0.72, 49.8], [-4.95, 3.5, 49.99], [-1.64, 2.17, 49.99], [-6.15, 4.61, 49.99], [-0.45, 1.06, 49.99], [-3.76, 4.61, 49.99], [-2.84, 1.06, 49.99], [-1.64, 3.1, 48.63], [-4.95, 2.57, 48.63], [-1.64, 5.36, 47.76], [-4.96, 0.3, 47.76], [-4.95, 2.13, 46.54], [-1.64, 3.53, 46.54], [-1.65, 0.68, 46.53], [-4.95, 4.99, 46.53], [-2.87, 1.71, 46.53], [-3.72, 3.95, 46.53], [-0.41, 1.7, 46.53], [-6.19, 3.96, 46.53], [-4.93, 0.28, 45.3], [-1.67, 5.38, 45.3], [-4.98, 2.52, 44.45], [-1.62, 3.15, 44.45], [-1.64, 4.98, 43.21], [-4.96, 0.68, 43.21], [-4.95, 3.55, 43.21], [-1.65, 2.12, 43.21], [-6.17, 4.59, 43.21], [-0.43, 1.08, 43.21], [-3.71, 4.57, 43.21], [-2.88, 1.09, 43.21], [-1.62, 3.15, 41.98], [-4.98, 2.52, 41.98], [-1.67, 5.38, 41.12], [-4.93, 0.28, 41.12], [-4.95, 2.12, 39.89], [-1.65, 3.55, 39.89], [-1.64, 0.68, 39.89], [-4.96, 4.99, 39.89], [-2.86, 1.72, 39.89], [-3.74, 3.95, 39.89], [-0.4, 1.71, 39.89], [-6.19, 3.96, 39.89], [-4.93, 0.28, 38.65], [-1.67, 5.38, 38.65], [-4.98, 2.52, 37.8], [-1.62, 3.15, 37.8], [-1.64, 5.0, 36.58], [-4.95, 0.67, 36.58], [-4.96, 3.54, 36.57], [-1.64, 2.12, 36.57], [-6.18, 4.58, 36.56], [-0.41, 1.09, 36.56], [-3.72, 4.57, 36.57], [-2.88, 1.1, 36.57], [-1.65, 3.16, 35.34], [-4.95, 2.51, 35.34], [-1.65, 5.43, 34.48], [-4.95, 0.24, 34.48], [-4.95, 2.09, 33.31], [-1.64, 3.58, 33.31], [-1.65, 0.63, 33.13], [-4.95, 5.04, 33.13], [-2.84, 1.74, 33.11], [-3.76, 3.93, 33.11], [-0.45, 1.74, 33.12], [-6.15, 3.93, 33.11], [-4.96, 0.47, 32.04], [-1.64, 5.2, 32.04]], "relaxed_positions_A": [[-1.65, 0.96, 6.53], [-3.31, 1.91, 8.18], [-1.65, 0.95, 9.83], [-3.31, 1.91, 13.12], [-1.66, 0.96, 14.78], [-3.31, 1.91, 16.43], [-1.66, 0.96, 19.68], [-3.31, 1.91, 21.34], [-1.66, 0.96, 23.0], [-1.65, 2.81, 26.28], [-6.61, 1.86, 27.93], [-1.65, 2.82, 29.59], [-3.31, 3.82, 6.53], [-4.96, 4.78, 8.18], [-3.31, 3.82, 9.83], [-4.96, 4.78, 13.12], [-3.31, 3.82, 14.78], [-4.96, 4.78, 16.43], [-3.31, 3.82, 19.68], [-4.96, 4.78, 21.34], [-3.31, 3.82, 23.0], [-3.3, 5.69, 26.26], [-1.65, 4.73, 27.91], [-3.3, 5.67, 29.56], [-4.96, 0.96, 6.53], [-6.62, 1.91, 8.18], [-4.96, 0.95, 9.83], [0.0, 1.91, 13.12], [-4.96, 0.96, 14.78], [0.0, 1.91, 16.43], [-4.96, 0.96, 19.68], [0.0, 1.91, 21.34], [-4.96, 0.96, 23.0], [-4.96, 2.81, 26.28], [-3.3, 1.86, 27.93], [-4.96, 2.82, 29.59], [-6.62, 3.82, 6.53], [-1.65, 4.78, 8.18], [-6.62, 3.82, 9.83], [-1.66, 4.78, 13.12], [0.0, 3.82, 14.78], [-1.66, 4.78, 16.43], [0.0, 3.82, 19.68], [-1.66, 4.78, 21.34], [0.0, 3.82, 23.0], [-6.61, 5.69, 26.26], [-4.96, 4.73, 27.91], [-6.61, 5.67, 29.56], [-4.95, 2.33, 51.07], [-1.65, 3.35, 51.07], [-1.64, 4.95, 49.8], [-4.95, 0.73, 49.8], [-4.96, 3.5, 49.99], [-1.64, 2.18, 49.99], [-6.15, 4.62, 49.99], [-0.45, 1.06, 49.99], [-3.76, 4.62, 49.99], [-2.84, 1.06, 49.99], [-1.64, 3.11, 48.63], [-4.96, 2.57, 48.63], [-1.65, 5.37, 47.76], [-4.96, 0.31, 47.76], [-4.96, 2.14, 46.54], [-1.64, 3.54, 46.54], [-1.65, 0.68, 46.53], [-4.95, 5.0, 46.53], [-2.87, 1.72, 46.53], [-3.73, 3.96, 46.53], [-0.41, 1.71, 46.53], [-6.19, 3.97, 46.53], [-4.93, 0.29, 45.3], [-1.67, 5.39, 45.3], [-4.98, 2.53, 44.45], [-1.62, 3.16, 44.45], [-1.64, 4.99, 43.21], [-4.96, 0.69, 43.21], [-4.95, 3.55, 43.21], [-1.65, 2.13, 43.21], [-6.17, 4.59, 43.21], [-0.43, 1.09, 43.21], [-3.72, 4.58, 43.21], [-2.88, 1.1, 43.21], [-1.62, 3.16, 41.98], [-4.98, 2.52, 41.98], [-1.67, 5.39, 41.12], [-4.93, 0.29, 41.12], [-4.95, 2.12, 39.89], [-1.65, 3.56, 39.89], [-1.64, 0.69, 39.89], [-4.96, 5.0, 39.89], [-2.86, 1.73, 39.89], [-3.74, 3.96, 39.88], [-0.41, 1.72, 39.89], [-6.19, 3.96, 39.89], [-4.93, 0.29, 38.65], [-1.67, 5.39, 38.65], [-4.98, 2.53, 37.8], [-1.62, 3.16, 37.8], [-1.65, 5.01, 36.56], [-4.95, 0.67, 36.56], [-4.96, 3.55, 36.57], [-1.64, 2.13, 36.57], [-6.18, 4.59, 36.56], [-0.42, 1.09, 36.56], [-3.72, 4.58, 36.57], [-2.88, 1.1, 36.57], [-1.65, 3.18, 35.34], [-4.95, 2.51, 35.34], [-1.65, 5.44, 34.49], [-4.95, 0.24, 34.48], [-4.95, 2.1, 33.29], [-1.65, 3.58, 33.29], [-1.65, 0.64, 33.14], [-4.95, 5.04, 33.13], [-2.84, 1.75, 33.13], [-3.76, 3.94, 33.13], [-0.45, 1.75, 33.13], [-6.15, 3.94, 33.13], [-4.96, 0.48, 32.05], [-1.64, 5.2, 32.06]], "largest_force_eV_per_A": 0.031}, "notes_on_the_results": {"warnings": ["The joined cell has rearranged, moving an atom of Se in MoSe₂ by 1.9 Å, and another search could end elsewhere.", "Alone, the slab of MoSe₂ has rearranged, moving an atom of Se by 1.9 Å, much as in the joined cell. Its bare levels are that slab's, and the work is measured against it."]}, "run_times": ["structure search with the learned potential PET-MAD and D3 (120 atoms): 271 s on 16 vCPUs (AMD EPYC).", "r²SCAN+rVV10 potentials and edges of a bulk crystal in our DFT code, 2 runs (6 to 12 atoms): 5 to 7 s each on 16 vCPUs (AMD EPYC).", "HSE06 band edges of a bulk crystal in our DFT code, 2 runs (6 to 12 atoms): 9 to 29 s each on 16 vCPUs (AMD EPYC, Intel Xeon).", "r²SCAN+rVV10 relaxation of a slab in our DFT code, 3 runs (48 to 120 atoms): 37 to 633 s each on 16 vCPUs (AMD EPYC).", "r²SCAN+rVV10 single point of a slab in our DFT code, 3 runs (48 to 120 atoms): 35 to 228 s each on 16 vCPUs (AMD EPYC)."]}